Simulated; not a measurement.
{"series": "Guests at the Σ7 (321)[-111] symmetric tilt boundary of Al (fcc)", "what_changes": "the guest", "about": "These values are gathered from the members' own records, and the series may have further members that aren't given here. A pair of members is compared in the methods that have both. The methods disagree on it if two put it in opposite orders, each by more than any stated margin, and it's otherwise too close to tell if one is within that margin. Signs are counted likewise. A percentage is null where the mean size is within the margin. Agreement between methods doesn't show that they're right.", "quantities": [{"quantity": "segregation energy, in eV: the guest's lowest form at the boundary less its lowest in the bulk, so negative where it's bound", "methods_and_checks": ["r²SCAN relaxations, from a learned potential's search, with the other methods as single points on those structures, scaled to their own lattices. They're at 0 K, with one guest in a small periodic cell. In our tests on 14 cases in metals, twice the area moved the lowest segregation energy by 0.04 eV on average (6% of the mean size, and at most 0.20 eV), and the change in the work of separation by 0.05 eV on average (5% of the mean size, and at most 0.39 eV). Harder searches on other potentials found a form over 0.05 eV lower, in the bulk or at the boundary, in none of 40 random cases, and on the faces in 1 of 40. This sort missed its lab check, of segregation energies in metals. Differences between guests' enthalpies in one metal were off by 0.43 eV, or 139% of their measured size. The median of three of our higher-energy boundaries stood for a polycrystal. Ours is the lowest site's energy at 0 K, while a measurement is made hot, and averages over many sites."], "members": [{"member": "Cu", "r²SCAN": -0.45, "PBEsol": -0.43, "RPBE": -0.35}, {"member": "Ga", "r²SCAN": -0.29, "PBEsol": -0.21, "RPBE": -0.19}, {"member": "Cd", "r²SCAN": -0.44, "PBEsol": -0.32, "RPBE": -0.41}, {"member": "Hg", "r²SCAN": -0.52, "PBEsol": -0.39, "RPBE": -0.38}, {"member": "Pb", "r²SCAN": -1.17, "PBEsol": -0.98, "RPBE": -1.02}, {"member": "Bi", "r²SCAN": -1.29, "PBEsol": -1.06, "RPBE": -1.06}], "agreement": {"margin": 0.05, "all methods": {"on_each_member's_sign": {"agree": 6, "disagree": 0}, "on_each_pair's_order": {"agree": 11, "disagree": 1, "too_close_to_tell": 3}}, "PBEsol against r²SCAN": {"on_each_member's_sign": {"agree": 6, "disagree": 0}, "on_each_pair's_order": {"agree": 13, "disagree": 0, "too_close_to_tell": 2}, "mean_difference": 0.128, "mean_absolute_difference_as_percent_of_the_mean_size": 18.5, "mean_absolute_difference_in_changes_between_members_as_percent_of_their_mean_size": 19.1}, "RPBE against r²SCAN": {"on_each_member's_sign": {"agree": 6, "disagree": 0}, "on_each_pair's_order": {"agree": 11, "disagree": 0, "too_close_to_tell": 4}, "mean_difference": 0.125, "mean_absolute_difference_as_percent_of_the_mean_size": 18.0, "mean_absolute_difference_in_changes_between_members_as_percent_of_their_mean_size": 16.4}}}, {"quantity": "change in the ideal work of separation, in eV for each guest, when the boundary is parted into two free faces, with the guest in its lowest form on or just under either face", "methods_and_checks": ["r²SCAN relaxations, from a learned potential's search, with the other methods as single points on those structures, scaled to their own lattices. They're at 0 K, with one guest in a small periodic cell. In our tests on 14 cases in metals, twice the area moved the lowest segregation energy by 0.04 eV on average (6% of the mean size, and at most 0.20 eV), and the change in the work of separation by 0.05 eV on average (5% of the mean size, and at most 0.39 eV). Harder searches on other potentials found a form over 0.05 eV lower, in the bulk or at the boundary, in none of 40 random cases, and on the faces in 1 of 40. This sort passed its lab check, of the sign of a guest's effect on cohesion in metals. Most of those measurements are loose, and the size of the change is unchecked."], "members": [{"member": "Cu", "r²SCAN": 0.3, "PBEsol": 0.29, "RPBE": 0.19}, {"member": "Ga", "r²SCAN": -0.26, "PBEsol": -0.23, "RPBE": -0.34}, {"member": "Cd", "r²SCAN": -0.4, "PBEsol": -0.36, "RPBE": -0.46}, {"member": "Hg", "r²SCAN": -0.59, "PBEsol": -0.49, "RPBE": -0.76}, {"member": "Pb", "r²SCAN": -1.25, "PBEsol": -0.98, "RPBE": -1.11}, {"member": "Bi", "r²SCAN": -1.34, "PBEsol": -0.94, "RPBE": -1.12}], "agreement": {"margin": 0.05, "all methods": {"on_each_member's_sign": {"agree": 6, "disagree": 0}, "on_each_pair's_order": {"agree": 14, "disagree": 0, "too_close_to_tell": 1}}, "PBEsol against r²SCAN": {"on_each_member's_sign": {"agree": 6, "disagree": 0}, "on_each_pair's_order": {"agree": 14, "disagree": 0, "too_close_to_tell": 1}, "mean_difference": 0.138, "mean_absolute_difference_as_percent_of_the_mean_size": 20.5, "mean_absolute_difference_in_changes_between_members_as_percent_of_their_mean_size": 24.9}, "RPBE against r²SCAN": {"on_each_member's_sign": {"agree": 6, "disagree": 0}, "on_each_pair's_order": {"agree": 14, "disagree": 0, "too_close_to_tell": 1}, "mean_difference": -0.01, "mean_absolute_difference_as_percent_of_the_mean_size": 18.8, "mean_absolute_difference_in_changes_between_members_as_percent_of_their_mean_size": 23.9}}}]}